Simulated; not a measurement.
{"formula": "Ti2SbSe2", "space_group": "R-3m", "property": "orbital make-up of the electronic states", "method": {"name": "r²SCAN+rVV10, with Löwdin's projections of the states", "program": "our DFT code", "known_error": "In our tests on 61 crystals, our DFT code and VASP agreed within 0.05 eV on a centre and 1 point on a share nine times in ten, but another choice of orbitals often changes a share by 10 to 60% of itself, and typically moves a centre by 0.1 eV, or by 0.3 for an early metal's d and 0.7 for a metal's p."}, "notes": ["Our DFT code projects the states on free atoms' orbitals, made orthogonal by Löwdin's method, and our own script averages over energy, so counts and shares are approximate.", "A shell's centre is the mean energy of the middle 80% of its filled states, over all its element's atoms, and its marks are the means around their 10% and 90% points. Its count includes its share of the bonds, so a formally empty shell has one too.", "Energies are from the Fermi level, and states are counted down to −17 eV. A shell may have gaps between its marks, so its centre is a mean and needn't be a level. Weight in a distant band can pull a mark far out, and the centre too.", "Densities of states are of both spins, and are converged to about 5%, except beside narrow peaks and in dips. Those at the Fermi level are averaged over about 0.1 eV, so beside a steep edge they take in its tail.", "The rest of the states lies in shells that aren't named, such as most elements' outer s, or in no orbital, as between the atoms. Most metals' empty p shells aren't projected on, so their neighbours' counts and shares take in part of that weight.", "These states are calculated without spin–orbit coupling, which would split Sb 5p and Se 4p.", "The remaining notes are on the crystal's structure and ground state.", "r²SCAN+rVV10 can give a metal moments that are too large, or that the real one lacks, and can choose the wrong order."], "caution": "The crystal's structure or ground state is in some doubt; see the notes after the results.", "structure": {"cell": {"a": 3.658, "c": 28.868}, "sites": [["Ti", "6c", 0, 0, 0.3996], ["Sb", "3a", 0, 0, 0], ["Se", "6c", 0, 0, 0.2195]], "relaxed_in": "r²SCAN+rVV10", "starting_structure": "a guess, made by putting other elements into a structure that a learned potential had relaxed, and scaling its cell"}, "values": {"filled_shells": {"Ti 3d": {"electrons_per_atom": 2.8, "centre_eV": -2.52, "lower_mark_eV": -6.1, "upper_mark_eV": -0.1}, "Sb 5s": {"electrons_per_atom": 1.6, "centre_eV": -9.95, "lower_mark_eV": -11.0, "upper_mark_eV": -7.2}, "Sb 5p": {"electrons_per_atom": 3.8, "centre_eV": -3.22, "lower_mark_eV": -5.3, "upper_mark_eV": -1.2}, "Se 4p": {"electrons_per_atom": 4.5, "centre_eV": -3.42, "lower_mark_eV": -4.9, "upper_mark_eV": -2.1}}, "states_at_the_fermi_level_per_eV_per_atom": 0.89, "mean_states_per_eV_per_atom_in_ranges_from_the_fermi_level": {"−1.5 to 0 eV": 0.36, "−0.3 to 0 eV": 0.73, "0 to 0.3 eV": 0.87, "0 to 1.5 eV": 1.14}, "shares_at_the_fermi_level_percent": {"Ti 3d": 86, "Se 4p": 6, "Sb 5p": 4, "the rest": 3}, "states_at_the_fermi_level_per_eV_per_atom_of_its_element": {"Ti 3d": 1.92, "Sb 5s": 0.011, "Sb 5p": 0.18, "Se 4p": 0.14}}, "ground_state": {"method": "r²SCAN+rVV10", "program": "our DFT code", "energy_above_hull_meV_per_atom": 153, "magnetic_order": "antiferromagnetic", "kind_of_order_is_decided_in_this_method": false}, "notes_on_the_results": {"notes": ["Within 1.5 eV of the Fermi level the density of states, per eV and atom and averaged over about 0.1 eV, is highest (1.60) at +0.75 eV. Within 1.5 eV of the Fermi level it is lowest (0.12) at −0.55 eV.", "The remaining notes are on the crystal's structure and ground state.", "The crystal's relaxation moved far from the starting structure.", "The magnetic order is undecided, since the lowest states are too close to rank with confidence."]}, "run_times": {"this_property": ["Our DFT code, r²SCAN+rVV10 single point with density of states (10 atoms, 11×11×11 k-mesh, 21×21×21 k-mesh for the density of states, spin-polarised): 4.0 min on 16 vCPUs (Intel Xeon)."]}}